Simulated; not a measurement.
{"material": "Fm-3m MgO(100) on F-43m InP(100)", "family": "junctions of semiconductors and insulators", "design": {"substrate": "InP", "film": "MgO", "fit": 1}, "method": "One abrupt interface between two stoichiometric slabs in vacuum, at 0 K, with the film strained to the substrate. Indices are on the axes of each space group's standard setting. Each crystal was relaxed beforehand in r²SCAN+rVV10 in VASP. The learned potential PET-MAD ranked its faces and endings, and with D3 chose the arrangement, and but for magnetic metals and some other magnets set the film's thinning and inner displacements and each slab's far face, which DFT holds as they are. r²SCAN+rVV10 in our DFT code (PAW, 480 eV, dipole correction) relaxed up to 6 Å on each side of the interface, and the same atoms of each slab alone, for up to three pairs of endings. The values are those of the pair with the highest work of separation less the cost of its two cuts, which is the potential's less what the bare slabs gain in DFT. Band edges are those of the unstrained bulk crystals in HSE06, plus any spin–orbit shift from r²SCAN in VASP, lined up by the atoms' potentials in each slab's middle, and followed to the interface along any field there.", "check_against_measurements": {"summary": "The valence offsets were compared with published measurements on 103 pairs, whatever face was measured, and the conduction offsets on 40, many of them derived from measured gaps. They were 0.91 and 0.93 eV off (root mean square). Half of the valence offsets were within 0.38 eV, but 19 missed by over 1 eV, and the worst by 3.9 eV. Sorted afterwards, those with a face that is said to be made neutral by a partly filled plane, or with a warning of a field, did no better than predicting no change, and those with a gap of over 6 eV were about 1.2 eV off. The work and the dipole are unchecked. About a fifth of the library was added after this comparison: most of its magnets, ordered alloys and semimetals, every crystal of over 24 atoms, and those with Pr, Nd or a noble gas.", "properties": {"valence offset": {"bar": "missed, with a mean error in a change of 0.92 eV, against a bar of 0.35 and 1.76 for predicting no change", "least_change_taken_as_resolved": "0.95 eV"}, "conduction offset": {"bar": "missed, with a mean error in a change of 0.70 eV, against a bar of 0.35 and 1.42 for predicting no change", "least_change_taken_as_resolved": "0.95 eV"}}}, "known_limit": "Our DFT code often warns that a k-mesh, which is shifted off Γ, lacks the crystal's symmetry. For 107 bulk crystals with that warning, the HSE06 gaps were within 0.1 eV of VASP's. Its effect on the slabs is untested.", "warnings": ["Nothing tests how far the two crystals would react in time, or whether this interface could be grown. Other faces, endings or oxygen contents can give very different values."], "caution": "Some of these results are doubtful; see the notes after them.", "substrate": {"formula": "InP", "space_group": "F-43m", "lattice_lengths_A": [5.886, 5.886, 5.886], "face": "(100)", "cells_in_the_ending": 2, "outer_planes_before_relaxing": "In, P₂ at 1.5 Å, In₂ at 2.9 Å", "on_the_relaxed_bare_face": "each element's outermost atom lies at a depth of 0.0 Å for In and 0.3 Å for P", "hse06_gap_eV": 1.38, "r2scan_rvv10_gap_without_spin_orbit_coupling_eV": 1.06, "spin_orbit_coupling_included": true, "bare_ionisation_energy_eV": 5.14, "bare_electron_affinity_eV": 3.76}, "film": {"formula": "MgO", "space_group": "Fm-3m", "lattice_lengths_A": [4.185, 4.185, 4.185], "face": "(100)", "cells_in_the_ending": 1, "outer_planes_before_relaxing": "MgO, MgO at 2.1 Å", "on_the_relaxed_bare_face": "each element's outermost atom lies at a depth of 0.0 Å for O and 0.0 Å for Mg", "note": "The lattice lengths are the unstrained crystal's, and the bare levels the strained film's.", "hse06_gap_eV": 6.69, "r2scan_rvv10_gap_without_spin_orbit_coupling_eV": 5.78, "spin_orbit_coupling_included": false, "bare_ionisation_energy_eV": 6.28, "bare_electron_affinity_eV": -0.42}, "fit": "4 cells of MgO(100) on 2 of InP(100), with [01-1] along [001], in 34.6 Å² and 104 atoms; the film is strained by −0.5% and −0.5% in the plane and +0.5% along its normal", "values": {"valence_offset_eV": -2.34, "conduction_offset_eV": 2.97, "work_of_separation_J_per_m2": 0.69, "shortest_distance_across_A": 2.28, "interface_dipole_eV": -1.21, "alignment": "straddling (type I), with the lower conduction edge in InP and the higher valence edge in InP"}, "standard_errors": {}, "definitions": {"valence_offset_eV": "The film's valence edge less the substrate's.", "conduction_offset_eV": "The film's conduction edge less the substrate's.", "work_of_separation_J_per_m2": "The energy to part the interface into two relaxed slabs, with the film still strained.", "shortest_distance_across_A": "The shortest distance between an atom of the substrate and one of the film.", "interface_dipole_eV": "How far joining raises the film's levels against the substrate's, from where a common vacuum level puts them."}, "search": ["the learned potential PET-MAD, with D3's dispersion, relaxed 32 placings of 2 pairs of endings, and has a work of separation of 0.82 J/m² for this one", "InP(100) is made neutral by a partly filled outer plane, and ends, before relaxing and in 2 cells of its face, in In, P₂ at 1.5 Å, In₂ at 2.9 Å", "MgO ends, before relaxing and in one cell of its face, in MgO, MgO at 2.1 Å"], "other_endings": ["in the same DFT with InP ending in P, In₂ at 1.5 Å, P₂ at 2.9 Å, which ranks 0.77 J/m² behind: valence offset −0.05 eV, conduction offset +5.26 eV, dipole −0.37 eV and work of separation 0.26 J/m², with a bare ionisation energy of 6.59 eV for InP and Mg–P nearest across (its joined cell's furthest atom, of P, moved 0.74 Å; less sure, for states deep in a bare slab's gap)"], "bonding": "shortest distance across 2.28 Å (O–In, the film's atom first); contacts within 1.17 times their covalent radii and 0.7 Å of both atoms' shortest: O–In 2.9 per nm² at 2.28 Å", "structure": {"cell_A": [[4.162, 4.162, 0.0], [-4.162, 4.162, 0.0], [0.0, 0.0, 53.76]], "symbols": "In P P In In P P In In P P In In P P In In P P In In P P In In P P In In P P In Mg O Mg O Mg O Mg O Mg O Mg O Mg O Mg O Mg O Mg O Mg O Mg O Mg O Mg O Mg O Mg O Mg O Mg O Mg O Mg O Mg O Mg O Mg O Mg O Mg O Mg O Mg O Mg O Mg O Mg O Mg O Mg O Mg O Mg O Mg O Mg O", "substrate_atoms": 32, "positions_from_the_learned_potential_A": [[-0.0, 0.0, 6.51], [0.0, 5.95, 6.72], [0.0, 2.39, 6.72], [-2.08, 6.24, 8.27], [2.08, 6.24, 8.27], [-2.09, 4.16, 9.76], [2.09, 4.16, 9.76], [-0.0, 0.0, 11.23], [0.0, 4.16, 11.23], [-0.0, 6.24, 12.7], [0.0, 2.08, 12.7], [2.08, 2.08, 14.17], [-2.08, 2.08, 14.17], [-2.08, 4.16, 15.64], [2.08, 4.16, 15.64], [-0.0, 0.0, 17.11], [0.0, 4.16, 17.11], [-0.0, 6.24, 18.58], [0.0, 2.08, 18.58], [2.08, 2.08, 20.05], [-2.08, 2.08, 20.05], [-2.08, 4.16, 21.53], [2.08, 4.16, 21.53], [-0.0, 0.0, 23.0], [0.0, 4.16, 23.0], [0.0, 6.23, 24.47], [-0.0, 2.09, 24.47], [2.08, 2.08, 25.94], [2.08, 6.24, 25.94], [-2.37, 4.16, 27.47], [2.38, 4.16, 27.48], [-0.0, 4.15, 27.91], [0.0, 6.23, 47.23], [2.08, 6.23, 47.25], [2.08, 6.23, 45.14], [0.0, 6.23, 45.12], [0.0, 2.07, 43.04], [2.08, 6.23, 43.02], [2.08, 6.24, 40.93], [-2.08, 4.15, 40.93], [0.0, 6.24, 38.83], [2.08, 6.24, 38.83], [2.08, 6.24, 36.72], [2.08, 4.15, 36.72], [0.0, 6.23, 34.62], [2.08, 6.24, 34.64], [2.08, 6.23, 32.51], [0.0, 6.22, 32.54], [0.0, 6.28, 30.46], [2.08, 6.23, 30.45], [-2.08, 4.15, 47.23], [0.0, 4.15, 47.25], [0.0, 4.15, 45.14], [-2.08, 4.15, 45.12], [2.08, 4.15, 43.04], [0.0, 4.15, 43.02], [0.0, 4.15, 40.93], [0.0, 6.24, 40.93], [-2.08, 4.15, 38.83], [0.0, 4.15, 38.83], [0.0, 4.15, 36.72], [0.0, 2.07, 36.72], [-2.08, 4.15, 34.61], [0.0, 4.15, 34.65], [0.0, 4.15, 32.53], [-2.06, 4.15, 32.54], [-2.13, 4.15, 30.32], [0.0, 4.15, 30.24], [2.08, 4.15, 47.23], [0.0, 8.31, 47.25], [0.0, 8.31, 45.14], [2.08, 4.15, 45.12], [-2.08, 4.15, 43.04], [0.0, 8.32, 43.02], [0.0, 8.32, 40.93], [0.0, 2.07, 40.93], [2.08, 4.15, 38.83], [0.0, 8.32, 38.83], [0.0, 8.32, 36.72], [0.0, 6.24, 36.72], [2.08, 4.15, 34.61], [0.0, 8.32, 34.63], [0.0, 8.31, 32.53], [2.06, 4.15, 32.54], [2.14, 4.15, 30.32], [0.0, 8.31, 30.5], [0.0, 2.07, 47.23], [-2.08, 6.23, 47.25], [-2.08, 6.23, 45.14], [0.0, 2.07, 45.12], [0.0, 6.23, 43.04], [-2.08, 6.23, 43.02], [-2.08, 6.24, 40.93], [2.08, 4.15, 40.93], [0.0, 2.07, 38.83], [-2.08, 6.24, 38.83], [-2.08, 6.24, 36.72], [-2.08, 4.15, 36.72], [0.0, 2.08, 34.62], [-2.08, 6.24, 34.64], [-2.08, 6.23, 32.51], [0.0, 2.09, 32.54], [0.0, 2.02, 30.46], [-2.08, 6.23, 30.45]], "relaxed_positions_A": [[-0.0, 0.0, 6.51], [0.0, 5.95, 6.72], [0.0, 2.39, 6.72], [-2.08, 6.24, 8.27], [2.08, 6.24, 8.27], [-2.09, 4.16, 9.76], [2.09, 4.16, 9.76], [0.0, 0.0, 11.23], [0.0, 4.16, 11.23], [0.0, 6.24, 12.7], [0.0, 2.08, 12.7], [2.08, 2.08, 14.17], [-2.08, 2.08, 14.17], [-2.08, 4.16, 15.64], [2.08, 4.16, 15.64], [0.0, 0.0, 17.11], [0.0, 4.16, 17.11], [0.0, 6.24, 18.58], [0.0, 2.08, 18.58], [2.08, 2.08, 20.05], [-2.08, 2.08, 20.05], [-2.08, 4.16, 21.53], [2.08, 4.16, 21.53], [0.0, 0.0, 23.0], [0.0, 4.16, 23.0], [0.0, 6.23, 24.46], [0.0, 2.09, 24.46], [2.08, 2.08, 25.94], [2.08, 6.24, 25.94], [-2.37, 4.16, 27.47], [2.37, 4.16, 27.47], [0.0, 4.16, 27.95], [0.0, 6.23, 47.28], [2.08, 6.23, 47.3], [2.08, 6.23, 45.19], [-0.0, 6.23, 45.17], [0.0, 2.07, 43.09], [2.08, 6.23, 43.07], [2.08, 6.24, 40.98], [-2.08, 4.15, 40.98], [0.0, 6.24, 38.88], [2.08, 6.24, 38.88], [2.08, 6.24, 36.78], [2.08, 4.15, 36.78], [0.0, 6.23, 34.67], [2.08, 6.24, 34.67], [2.08, 6.24, 32.55], [0.0, 6.22, 32.56], [0.0, 6.29, 30.5], [2.08, 6.24, 30.46], [-2.08, 4.15, 47.28], [0.0, 4.15, 47.3], [0.0, 4.15, 45.19], [-2.08, 4.15, 45.17], [2.08, 4.15, 43.09], [0.0, 4.15, 43.07], [0.0, 4.15, 40.98], [0.0, 6.24, 40.98], [-2.08, 4.15, 38.88], [0.0, 4.15, 38.88], [0.0, 4.15, 36.78], [0.0, 2.07, 36.78], [-2.08, 4.16, 34.67], [0.0, 4.16, 34.68], [0.0, 4.16, 32.59], [-2.06, 4.16, 32.56], [-2.14, 4.16, 30.37], [0.0, 4.16, 30.23], [2.08, 4.15, 47.28], [0.0, 8.31, 47.3], [0.0, 8.31, 45.19], [2.08, 4.15, 45.17], [-2.08, 4.15, 43.09], [0.0, 8.32, 43.07], [0.0, 8.32, 40.98], [0.0, 2.07, 40.98], [2.08, 4.15, 38.88], [0.0, 8.32, 38.88], [0.0, 8.32, 36.78], [0.0, 6.24, 36.78], [2.08, 4.16, 34.67], [0.0, 8.32, 34.66], [0.0, 8.32, 32.57], [2.06, 4.16, 32.56], [2.14, 4.16, 30.37], [0.0, 8.32, 30.53], [0.0, 2.07, 47.28], [-2.08, 6.23, 47.3], [-2.08, 6.23, 45.19], [-0.0, 2.07, 45.17], [0.0, 6.23, 43.09], [-2.08, 6.23, 43.07], [-2.08, 6.24, 40.98], [2.08, 4.15, 40.98], [0.0, 2.07, 38.88], [-2.08, 6.24, 38.88], [-2.08, 6.24, 36.78], [-2.08, 4.15, 36.78], [0.0, 2.08, 34.67], [-2.08, 6.24, 34.67], [-2.08, 6.24, 32.55], [0.0, 2.09, 32.56], [0.0, 2.02, 30.5], [-2.08, 6.24, 30.46]], "largest_force_eV_per_A": 0.011}, "notes_on_the_results": {"warnings": ["InP's bare levels, and so the dipole, are those of its partly filled plane, and may be far from a real surface's. So may the line-up, where the crystals hardly bond."]}, "run_times": ["structure search with the learned potential PET-MAD and D3 (104 atoms): 133 s on 16 vCPUs (Intel Xeon).", "r²SCAN+rVV10 potentials and edges of a bulk crystal in our DFT code, 2 runs (2 atoms): 6 to 13 s each on 16 vCPUs (Intel Xeon).", "HSE06 band edges of a bulk crystal in our DFT code, 2 runs (2 atoms): 4 to 19 s each on 16 vCPUs (AMD EPYC, Intel Xeon).", "r²SCAN+rVV10 relaxation of a slab in our DFT code, 5 runs (32 to 104 atoms): 44 to 453 s each on 16 vCPUs (AMD EPYC, Intel Xeon).", "r²SCAN+rVV10 single point of a slab in our DFT code, 5 runs (32 to 104 atoms): 15 to 171 s each on 16 vCPUs (AMD EPYC, Intel Xeon)."]}